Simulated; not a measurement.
{"formula": "BaSrHgAs2", "space_group": "Cmc2_1", "property": "orbital make-up of the electronic states", "method": {"name": "r²SCAN+rVV10, with Löwdin's projections of the states", "program": "our DFT code", "known_error": "In our tests on 61 crystals, our DFT code and VASP agreed within 0.05 eV on a centre and 1 point on a share nine times in ten, but another choice of orbitals often changes a share by 10 to 60% of itself, and typically moves a centre by 0.1 eV, or by 0.3 for an early metal's d and 0.7 for a metal's p."}, "notes": ["Our DFT code projects the states on free atoms' orbitals, made orthogonal by Löwdin's method, and our own script averages over energy, so counts and shares are approximate.", "A shell's centre is the mean energy of the middle 80% of its filled states, over all its element's atoms, and its marks are the means around their 10% and 90% points. Its count includes its share of the bonds, so a formally empty shell has one too.", "Energies are from the valence-band top, and states are counted down to −17 eV. A shell may have gaps between its marks, so its centre is a mean and needn't be a level. Weight in a distant band can pull a mark far out, and the centre too.", "The shares of the highest filled and the lowest empty state are means over any states that are degenerate with them. Those within 0.3 eV can differ, since a flatter band nearby can outweigh that state.", "The rest of the states lies in shells that aren't named, such as most elements' outer s, or in no orbital, as between the atoms. Most metals' empty p shells aren't projected on, so their neighbours' counts and shares take in part of that weight.", "The empty d shells of Ba and Sr are projected on for the shares, and not for the counts.", "The d shells of Ba and Sr are wide enough to take in part of the neighbours' states, so their weight in the filled states can be too high.", "These states are calculated without spin–orbit coupling, which would split Ba 5p and Hg 5d."], "caution": "The crystal's structure or ground state is in some doubt; see the notes after the results.", "values": {"filled_shells": {"Ba 5p": {"electrons_per_atom": 6.0, "centre_eV": -13.48, "lower_mark_eV": -13.7, "upper_mark_eV": -12.8}, "Hg 5d": {"electrons_per_atom": 9.9, "centre_eV": -7.22, "lower_mark_eV": -7.6, "upper_mark_eV": -6.8}, "As 4s": {"electrons_per_atom": 1.8, "centre_eV": -10.06, "lower_mark_eV": -10.9, "upper_mark_eV": -6.9}, "As 4p": {"electrons_per_atom": 4.7, "centre_eV": -1.68, "lower_mark_eV": -4.4, "upper_mark_eV": -0.8}}, "shares_within_0.3_eV_of_the_valence_band_top_percent": {"As 4p": 81, "Ba 5d": 7, "Sr 4d": 5, "Hg 5d": 4, "the rest": 3}, "shares_within_0.3_eV_of_the_conduction_band_bottom_percent": {"As 4p": 31, "As 4s": 14, "Ba 5d": 12, "Sr 4d": 9, "Hg 5d": 1, "the rest": 33}, "shares_of_the_highest_filled_state_percent": {"As 4p": 87, "Hg 5d": 4, "Ba 5d": 4, "Sr 4d": 2, "the rest": 3}, "shares_of_the_lowest_empty_state_percent": {"As 4p": 24, "As 4s": 18, "Ba 5d": 11, "Sr 4d": 8, "Hg 5d": 1, "the rest": 39}}, "structure": {"cell": {"a": 4.526, "b": 17.582, "c": 7.513}, "sites": [["Ba", "4a", 0, 0.2019, 0], ["Sr", "4a", 0, 0.0282, 0.3305], ["Hg", "4a", 0, 0.4045, 0.1702], ["As", "4a", 0, 0.1694, 0.568], ["As", "4a", 0, 0.4391, 0.5412]], "relaxed_in": "r²SCAN+rVV10", "starting_structure": "a guess, made by putting other elements into another crystal's structure, and relaxing or resizing it with learned potentials"}, "ground_state": {"method": "r²SCAN+rVV10", "program": "our DFT code", "energy_above_hull_meV_per_atom": 0, "magnetic_order": "none"}, "notes_on_the_results": {"notes": ["The highest energy at which Ba 5p holds most of the states is −13.26 eV, and the next band begins 2.25 eV above that.", "The remaining notes are on the crystal's structure and ground state.", "In r²SCAN+rVV10, a gap as narrow as this crystal's is often half the real one, or less."]}, "run_times": {"this_property": ["Our DFT code, r²SCAN+rVV10 single point with density of states, 2 runs (10 atoms, 196 k-points, 1,352-point k-mesh for the density of states): 54 s to 2.1 min each on 16 vCPUs.", "Of these, the runs added for the analysis of the shells (methods run: r²SCAN+rVV10) used 34 vCPU-minutes.", "Of these, the runs added for the analysis of the band edges (methods run: r²SCAN+rVV10) used 14 vCPU-minutes.", "A calculation may also rest on runs that weren't added for it."]}}